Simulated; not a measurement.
{"material": "Fm-3m CaF₂(111) on Pnma YF₃(101)", "family": "junctions of semiconductors and insulators", "design": {"substrate": "YF3", "film": "CaF2", "fit": 1}, "method": "One abrupt interface between two stoichiometric slabs in vacuum, at 0 K, with the film strained to the substrate. Indices are on the axes of each space group's standard setting. Each crystal was relaxed beforehand in r²SCAN+rVV10 in VASP. The learned potential PET-MAD ranked its faces and endings, and with D3 chose the arrangement, and but for magnetic metals and some other magnets set the film's thinning and inner displacements and each slab's far face, which DFT holds as they are. r²SCAN+rVV10 in our DFT code (PAW, 480 eV, dipole correction) relaxed up to 6 Å on each side of the interface, and the same atoms of each slab alone, for up to three pairs of endings. The values are those of the pair with the highest work of separation less the cost of its two cuts, which is the potential's less what the bare slabs gain in DFT. Band edges are those of the unstrained bulk crystals in HSE06, plus any spin–orbit shift from r²SCAN in VASP, lined up by the atoms' potentials in each slab's middle, and followed to the interface along any field there.", "check_against_measurements": {"summary": "The valence offsets were compared with published measurements on 103 pairs, whatever face was measured, and the conduction offsets on 40, many of them derived from measured gaps. They were 0.91 and 0.93 eV off (root mean square). Half of the valence offsets were within 0.38 eV, but 19 missed by over 1 eV, and the worst by 3.9 eV. Sorted afterwards, those with a face that is said to be made neutral by a partly filled plane, or with a warning of a field, did no better than predicting no change, and those with a gap of over 6 eV were about 1.2 eV off. The work and the dipole are unchecked. About a fifth of the library was added after this comparison: most of its magnets, ordered alloys and semimetals, every crystal of over 24 atoms, and those with Pr, Nd or a noble gas.", "properties": {"valence offset": {"bar": "missed, with a mean error in a change of 0.92 eV, against a bar of 0.35 and 1.76 for predicting no change", "least_change_taken_as_resolved": "0.95 eV"}, "conduction offset": {"bar": "missed, with a mean error in a change of 0.70 eV, against a bar of 0.35 and 1.42 for predicting no change", "least_change_taken_as_resolved": "0.95 eV"}}}, "known_limit": "Our DFT code often warns that a k-mesh, which is shifted off Γ, lacks the crystal's symmetry. For 107 bulk crystals with that warning, the HSE06 gaps were within 0.1 eV of VASP's. Its effect on the slabs is untested.", "warnings": ["Nothing tests how far the two crystals would react in time, or whether this interface could be grown. Other faces, endings or oxygen contents can give very different values."], "caution": "Some of these results are doubtful; see the notes after them.", "substrate": {"formula": "YF3", "space_group": "Pnma", "lattice_lengths_A": [6.37, 6.835, 4.34], "face": "(101)", "cells_in_the_ending": 1, "outer_planes_before_relaxing": "F, F at 0.6 Å, F₂ at 1.0 Å, Y at 1.3 Å (the cut goes through a plane of F₂, and leaves it partly filled, with F)", "on_the_relaxed_bare_face": "each element's outermost atom lies at a depth of 0.0 Å for F and 1.3 Å for Y", "hse06_gap_eV": 10.31, "r2scan_rvv10_gap_without_spin_orbit_coupling_eV": 8.72, "spin_orbit_coupling_included": true, "bare_ionisation_energy_eV": 10.91, "bare_electron_affinity_eV": 0.59}, "film": {"formula": "CaF2", "space_group": "Fm-3m", "lattice_lengths_A": [5.427, 5.427, 5.427], "face": "(111)", "cells_in_the_ending": 1, "outer_planes_before_relaxing": "F, Ca at 0.8 Å, F at 1.6 Å", "on_the_relaxed_bare_face": "each element's outermost atom lies at a depth of 0.0 Å for F and 0.8 Å for Ca", "note": "The lattice lengths are the unstrained crystal's, and the bare levels the strained film's.", "hse06_gap_eV": 9.49, "r2scan_rvv10_gap_without_spin_orbit_coupling_eV": 7.94, "spin_orbit_coupling_included": false, "bare_ionisation_energy_eV": 9.57, "bare_electron_affinity_eV": 0.08}, "fit": "4 cells of CaF₂(111) on 1 of YF₃(101), with [1-21] along [010], in 52.7 Å² and 168 atoms; the film is strained by +2.8% and +0.4% in the plane and −1.5% along its normal", "values": {"valence_offset_eV": 0.74, "conduction_offset_eV": -0.08, "work_of_separation_J_per_m2": 0.87, "shortest_distance_across_A": 2.21, "interface_dipole_eV": -0.6, "alignment": "between types I and II, as the two conduction edges are nearly level"}, "standard_errors": {}, "definitions": {"valence_offset_eV": "The film's valence edge less the substrate's.", "conduction_offset_eV": "The film's conduction edge less the substrate's.", "work_of_separation_J_per_m2": "The energy to part the interface into two relaxed slabs, with the film still strained.", "shortest_distance_across_A": "The shortest distance between an atom of the substrate and one of the film.", "interface_dipole_eV": "How far joining raises the film's levels against the substrate's, from where a common vacuum level puts them."}, "search": ["the learned potential PET-MAD, with D3's dispersion, relaxed 32 placings, and has a work of separation of 0.88 J/m² for this one", "YF₃ ends, before relaxing and in one cell of its face, in F, F at 0.6 Å, F₂ at 1.0 Å, Y at 1.3 Å (the cut goes through a plane of F₂, and leaves it partly filled, with F)", "CaF₂ ends, before relaxing and in one cell of its face, in F, Ca at 0.8 Å, F at 1.6 Å"], "other_endings": [], "bonding": "shortest distance across 2.21 Å (Ca–F, the film's atom first); contacts within 1.17 times their covalent radii and 0.7 Å of both atoms' shortest: Ca–F 5.7 per nm² at 2.21–2.42 Å, F–Y 3.8 per nm² at 2.26–2.38 Å", "structure": {"cell_A": [[6.835, 0.0, 0.0], [0.0, 7.708, 0.0], [0.0, 0.0, 53.76]], "symbols": "F F F F Y Y F F F F Y Y F F F F F F F F Y Y F F F F Y Y F F F F F F F F Y Y F F F F Y Y F F F F F F F F Y Y F F F F Y Y F F F F F F F F Y Y F F F F Y Y F F F F F F F F Y Y F F F F Y Y F F F F F Ca F F Ca F F Ca F F Ca F F Ca F F Ca F F Ca F F Ca F F Ca F F Ca F F Ca F F Ca F F Ca F F Ca F F Ca F F Ca F F Ca F F Ca F F Ca F F Ca F F Ca F F Ca F F Ca F F Ca F", "substrate_atoms": 96, "positions_from_the_learned_potential_A": [[1.71, 5.77, 7.04], [1.71, 2.04, 7.58], [3.79, 0.32, 7.81], [6.47, 0.32, 7.81], [1.71, 4.05, 8.38], [1.71, 7.63, 8.48], [3.89, 3.42, 8.6], [6.36, 3.42, 8.6], [3.09, 5.75, 9.16], [0.33, 5.75, 9.16], [5.13, 1.41, 9.15], [5.13, 4.99, 9.78], [2.98, 1.25, 9.99], [0.44, 1.25, 9.99], [5.13, 7.21, 10.38], [1.71, 3.67, 10.57], [5.13, 2.98, 10.94], [1.71, 7.03, 11.27], [3.86, 5.31, 11.61], [6.39, 5.31, 11.61], [1.71, 1.48, 11.87], [1.71, 5.08, 12.38], [3.86, 0.91, 12.42], [6.39, 0.91, 12.42], [2.99, 3.23, 12.78], [0.43, 3.23, 12.78], [5.13, 6.76, 12.85], [5.13, 2.6, 13.3], [2.99, 6.51, 13.63], [0.43, 6.51, 13.63], [5.13, 4.8, 14.02], [1.71, 1.16, 14.17], [5.13, 0.53, 14.63], [1.71, 4.6, 14.78], [3.85, 2.89, 15.18], [6.4, 2.89, 15.18], [1.71, 6.79, 15.5], [1.71, 2.63, 15.95], [3.85, 6.17, 16.02], [6.4, 6.17, 16.02], [2.99, 0.78, 16.37], [0.43, 0.78, 16.37], [5.13, 4.32, 16.44], [5.13, 0.16, 16.89], [2.99, 4.06, 17.21], [0.43, 4.06, 17.21], [5.13, 2.35, 17.61], [1.71, 6.43, 17.76], [5.13, 5.79, 18.22], [1.71, 2.16, 18.37], [3.85, 0.45, 18.76], [6.4, 0.45, 18.76], [1.71, 4.35, 19.09], [1.71, 0.19, 19.54], [3.85, 3.72, 19.61], [6.4, 3.72, 19.61], [2.99, 6.05, 19.95], [0.43, 6.05, 19.95], [5.13, 1.88, 20.03], [5.13, 5.42, 20.48], [2.99, 1.62, 20.8], [0.43, 1.62, 20.8], [5.13, 7.62, 21.19], [1.71, 3.98, 21.34], [5.13, 3.35, 21.8], [1.71, 7.42, 21.96], [3.85, 5.71, 22.35], [6.4, 5.71, 22.35], [1.71, 1.91, 22.67], [1.7, 5.45, 23.14], [3.85, 1.31, 23.19], [6.4, 1.31, 23.17], [2.98, 3.61, 23.54], [0.44, 3.61, 23.56], [5.13, 7.16, 23.59], [5.13, 3.02, 24.1], [2.95, 6.94, 24.31], [0.44, 6.93, 24.34], [5.15, 5.2, 24.76], [1.68, 1.56, 25.1], [5.17, 0.98, 25.32], [1.7, 5.05, 25.62], [3.81, 3.3, 25.96], [6.43, 3.27, 26.03], [1.72, 7.26, 26.21], [1.74, 3.14, 27.04], [3.84, 6.66, 26.58], [6.49, 6.64, 26.71], [2.96, 1.15, 27.37], [0.48, 1.17, 27.54], [5.11, 4.78, 27.24], [5.14, 0.68, 27.53], [3.05, 4.6, 28.04], [0.33, 4.49, 28.14], [4.95, 2.77, 28.22], [5.04, 6.52, 28.65], [0.77, 0.83, 46.72], [1.9, 2.76, 45.94], [3.05, 0.83, 45.17], [1.88, 2.76, 43.62], [3.01, 0.84, 42.86], [0.74, 0.84, 42.11], [2.99, 0.84, 40.53], [0.72, 0.84, 39.77], [1.86, 2.76, 39.02], [0.72, 0.84, 37.44], [1.86, 2.76, 36.69], [3.0, 0.84, 35.93], [1.85, 2.77, 34.35], [2.99, 0.85, 33.62], [0.74, 0.83, 32.85], [2.96, 0.86, 31.27], [0.75, 0.84, 30.53], [1.87, 2.65, 29.37], [0.77, 4.69, 46.72], [1.9, 6.61, 45.94], [3.05, 4.69, 45.17], [1.88, 6.61, 43.62], [3.01, 4.69, 42.86], [0.74, 4.69, 42.11], [2.99, 4.69, 40.53], [0.72, 4.69, 39.77], [1.86, 6.62, 39.02], [0.72, 4.69, 37.44], [1.86, 6.62, 36.69], [3.0, 4.69, 35.93], [1.85, 6.62, 34.37], [2.96, 4.68, 33.62], [0.69, 4.72, 32.84], [2.82, 4.64, 31.26], [0.65, 4.76, 30.45], [1.81, 6.73, 29.62], [4.19, 2.76, 46.72], [5.32, 4.69, 45.94], [6.46, 2.76, 45.17], [5.29, 4.69, 43.62], [6.43, 2.76, 42.86], [4.16, 2.76, 42.11], [6.41, 2.76, 40.53], [4.14, 2.76, 39.77], [5.28, 4.69, 39.02], [4.13, 2.76, 37.44], [5.28, 4.69, 36.69], [6.42, 2.76, 35.93], [5.25, 4.68, 34.36], [6.42, 2.78, 33.58], [4.15, 2.78, 32.79], [6.56, 2.74, 31.26], [4.07, 2.78, 30.49], [5.21, 4.62, 30.07], [4.19, 6.61, 46.72], [5.32, 0.83, 45.94], [6.46, 6.61, 45.17], [5.29, 0.83, 43.62], [6.43, 6.62, 42.86], [4.16, 6.62, 42.11], [6.41, 6.62, 40.53], [4.14, 6.62, 39.77], [5.28, 0.84, 39.02], [4.13, 6.62, 37.44], [5.28, 0.84, 36.69], [6.42, 6.62, 35.93], [5.26, 0.85, 34.34], [6.41, 6.62, 33.61], [4.1, 6.6, 32.87], [6.4, 6.68, 31.29], [4.03, 6.54, 30.62], [5.27, 0.9, 29.79]], "relaxed_positions_A": [[1.71, 5.77, 7.04], [1.71, 2.04, 7.58], [3.79, 0.32, 7.81], [6.47, 0.32, 7.81], [1.71, 4.05, 8.38], [1.71, 7.63, 8.48], [3.89, 3.42, 8.6], [6.36, 3.42, 8.6], [3.09, 5.75, 9.16], [0.33, 5.75, 9.16], [5.13, 1.41, 9.15], [5.13, 4.99, 9.78], [2.98, 1.25, 9.99], [0.44, 1.25, 9.99], [5.13, 7.21, 10.38], [1.71, 3.67, 10.57], [5.13, 2.98, 10.94], [1.71, 7.03, 11.27], [3.86, 5.31, 11.61], [6.39, 5.31, 11.61], [1.71, 1.48, 11.87], [1.71, 5.08, 12.38], [3.86, 0.91, 12.42], [6.39, 0.91, 12.42], [2.99, 3.23, 12.78], [0.43, 3.23, 12.78], [5.13, 6.76, 12.85], [5.13, 2.6, 13.3], [2.99, 6.51, 13.63], [0.43, 6.51, 13.63], [5.13, 4.8, 14.02], [1.71, 1.16, 14.17], [5.13, 0.53, 14.63], [1.71, 4.6, 14.78], [3.85, 2.89, 15.18], [6.4, 2.89, 15.18], [1.71, 6.79, 15.5], [1.71, 2.63, 15.95], [3.85, 6.17, 16.02], [6.4, 6.17, 16.02], [2.99, 0.78, 16.37], [0.43, 0.78, 16.37], [5.13, 4.32, 16.44], [5.13, 0.16, 16.89], [2.99, 4.06, 17.21], [0.43, 4.06, 17.21], [5.13, 2.35, 17.61], [1.71, 6.43, 17.76], [5.13, 5.79, 18.22], [1.71, 2.16, 18.37], [3.85, 0.45, 18.76], [6.4, 0.45, 18.76], [1.71, 4.35, 19.09], [1.71, 0.19, 19.54], [3.85, 3.72, 19.61], [6.4, 3.72, 19.61], [2.99, 6.05, 19.95], [0.43, 6.05, 19.95], [5.13, 1.88, 20.03], [5.13, 5.42, 20.48], [2.99, 1.62, 20.8], [0.43, 1.62, 20.8], [5.13, 7.62, 21.19], [1.71, 3.98, 21.34], [5.13, 3.35, 21.8], [1.71, 7.42, 21.96], [3.85, 5.71, 22.35], [6.4, 5.71, 22.35], [1.71, 1.91, 22.67], [1.71, 5.44, 23.13], [3.85, 1.31, 23.19], [6.41, 1.3, 23.17], [2.98, 3.61, 23.54], [0.44, 3.61, 23.56], [5.13, 7.16, 23.57], [5.13, 3.01, 24.09], [2.95, 6.94, 24.3], [0.44, 6.93, 24.34], [5.15, 5.19, 24.76], [1.68, 1.56, 25.1], [5.16, 0.97, 25.32], [1.71, 5.04, 25.62], [3.81, 3.28, 25.94], [6.44, 3.25, 26.01], [1.73, 7.26, 26.19], [1.74, 3.14, 27.01], [3.84, 6.66, 26.57], [6.5, 6.64, 26.7], [2.96, 1.15, 27.37], [0.48, 1.17, 27.54], [5.11, 4.78, 27.18], [5.14, 0.67, 27.52], [3.07, 4.59, 28.03], [0.31, 4.48, 28.12], [4.97, 2.77, 28.2], [5.05, 6.49, 28.62], [0.78, 0.84, 46.66], [1.9, 2.76, 45.88], [3.05, 0.84, 45.12], [1.88, 2.76, 43.57], [3.02, 0.84, 42.81], [0.74, 0.84, 42.05], [3.0, 0.84, 40.48], [0.72, 0.84, 39.72], [1.87, 2.77, 38.97], [0.72, 0.84, 37.39], [1.86, 2.77, 36.64], [3.01, 0.84, 35.88], [1.86, 2.77, 34.31], [2.99, 0.85, 33.57], [0.74, 0.83, 32.83], [2.95, 0.86, 31.24], [0.75, 0.84, 30.49], [1.87, 2.65, 29.34], [0.78, 4.69, 46.66], [1.9, 6.62, 45.88], [3.05, 4.69, 45.12], [1.88, 6.62, 43.57], [3.02, 4.69, 42.81], [0.74, 4.69, 42.05], [3.0, 4.69, 40.48], [0.72, 4.7, 39.72], [1.87, 6.62, 38.97], [0.72, 4.69, 37.39], [1.86, 6.62, 36.64], [3.01, 4.7, 35.88], [1.85, 6.62, 34.32], [2.96, 4.68, 33.57], [0.67, 4.72, 32.81], [2.8, 4.64, 31.23], [0.63, 4.76, 30.42], [1.82, 6.72, 29.59], [4.19, 2.76, 46.66], [5.32, 4.69, 45.88], [6.47, 2.76, 45.12], [5.3, 4.69, 43.57], [6.43, 2.77, 42.81], [4.16, 2.77, 42.05], [6.42, 2.77, 40.48], [4.14, 2.77, 39.72], [5.29, 4.7, 38.97], [4.14, 2.77, 37.39], [5.28, 4.7, 36.64], [6.42, 2.77, 35.88], [5.24, 4.69, 34.32], [6.41, 2.78, 33.53], [4.15, 2.78, 32.75], [6.57, 2.73, 31.22], [4.06, 2.79, 30.44], [5.2, 4.63, 30.13], [4.19, 6.62, 46.66], [5.32, 0.84, 45.88], [6.47, 6.62, 45.12], [5.3, 0.84, 43.57], [6.43, 6.62, 42.81], [4.16, 6.62, 42.05], [6.42, 6.62, 40.48], [4.14, 6.62, 39.72], [5.29, 0.84, 38.97], [4.14, 6.62, 37.39], [5.28, 0.84, 36.64], [6.42, 6.62, 35.88], [5.26, 0.85, 34.3], [6.41, 6.62, 33.56], [4.1, 6.6, 32.82], [6.41, 6.7, 31.25], [4.01, 6.54, 30.57], [5.24, 0.89, 29.77]], "largest_force_eV_per_A": 0.014}, "notes_on_the_results": {"warnings": ["YF₃'s bare levels, and so the dipole, are those of its partly filled plane, and may be far from a real surface's. So may the line-up, where the crystals hardly bond."]}, "run_times": ["structure search with the learned potential PET-MAD and D3 (168 atoms): 355 s on 16 vCPUs (AMD EPYC).", "r²SCAN+rVV10 potentials and edges of a bulk crystal in our DFT code, 2 runs (3 to 16 atoms): 5 to 9 s each on 16 vCPUs (AMD EPYC, Intel Xeon).", "HSE06 band edges of a bulk crystal in our DFT code, 2 runs (3 to 16 atoms): 5 to 9 s each on 16 vCPUs (Intel Xeon).", "r²SCAN+rVV10 relaxation of a slab in our DFT code, 3 runs (72 to 168 atoms): 28 to 247 s each on 16 vCPUs (AMD EPYC, Intel Xeon).", "r²SCAN+rVV10 single point of a slab in our DFT code, 3 runs (72 to 168 atoms): 52 to 227 s each on 16 vCPUs (AMD EPYC, Intel Xeon)."]}